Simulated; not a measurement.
{"series": "Ag in place of Nb at the dislocations of Nb", "what_changes": "the dislocation", "about": "These values are gathered from the members' own records, and the series may have further members that aren't given here. A pair of members is compared in the methods that have both. The methods disagree on it if two put it in opposite orders, each by more than any stated margin, and it's otherwise too close to tell if one is within that margin. Signs are counted likewise. A percentage is null where the mean size is within the margin. Agreement between methods doesn't show that they're right.", "quantities": [{"quantity": "the binding energy at the best place found, in eV (positive for attraction)", "methods_and_checks": ["Plane-wave PAW DFT, on periodic arrays of dislocations 1 to 4 nm apart. PBEsol relaxed the structures, or RPBE those of Fe, Co and Ni, and the other methods are single points. This kind of calculation narrowly missed its check against measurements. r²SCAN gave 9 of 13 bindings within a factor of 1.5 (median error 18%), while H in Al, N in Fe, O in Ta and Ag in Al were 36 to 70% too weak. Differences between like cases had 13 of 16 signs right, but a median error of 53%, where 50% was allowed. That covers only the hosts Al, Fe, Ni, Cu, Ag, Ta and W."], "members": [{"member": "1/2⟨111⟩ edge dislocation", "PBEsol": 0.07, "r²SCAN": 0.06, "RPBE": 0.05}, {"member": "1/2⟨111⟩ screw dislocation", "note": "Its record lists doubts.", "PBEsol": -0.09, "r²SCAN": -0.08, "RPBE": -0.07}, {"member": "1/2⟨111⟩ 71° mixed dislocation", "note": "Its record lists doubts.", "PBEsol": 0.01, "r²SCAN": 0.01, "RPBE": 0.01}], "agreement": {"margin": 0.03, "all methods": {"on_each_member's_sign": {"agree": 2, "disagree": 0, "too_close_to_tell": 1}, "on_each_pair's_order": {"agree": 3, "disagree": 0}}, "r²SCAN against PBEsol": {"on_each_member's_sign": {"agree": 2, "disagree": 0, "too_close_to_tell": 1}, "on_each_pair's_order": {"agree": 3, "disagree": 0}, "mean_difference": 0.0, "mean_absolute_difference_as_percent_of_the_mean_size": 11.8, "mean_absolute_difference_in_changes_between_members_as_percent_of_their_mean_size": 12.5}, "RPBE against PBEsol": {"on_each_member's_sign": {"agree": 2, "disagree": 0, "too_close_to_tell": 1}, "on_each_pair's_order": {"agree": 3, "disagree": 0}, "mean_difference": 0.0, "mean_absolute_difference_as_percent_of_the_mean_size": 23.5, "mean_absolute_difference_in_changes_between_members_as_percent_of_their_mean_size": 25.0}}}]}